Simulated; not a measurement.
{"property": "wetting of a surface by a metal: the energies of its first pseudomorphic layers", "metal": "Al", "substrate": "Ir(110)", "series": ["Whole layers on Ir(110), by the metal", "Whole layers of Al, by the substrate"], "slab": "The slab was cut from the bulk crystal, and its lowest 3 atoms are held. Its cell has 11 atoms.", "method": "Plane-wave PAW DFT, with a dipole correction, a 18×13 k-mesh shifted off Γ and 0.15 eV of Gaussian smearing, from which the energies are extrapolated to none. r²SCAN+rVV10 (cutoff 570 eV) chose the structures. PBEsol (420 eV), rev-vdW-DF2 (420 eV) and RPBE (420 eV) relaxed those again wherever they give a value, with no wider search. Each of these has its own lattice constant. In the DFT code each final energy had a search for lower electronic states with collinear spins, which doesn't try every magnetic order. There is no spin–orbit, zero-point or thermal term, and no vibrations were calculated. The free atom is in each method's lowest state, which needn't be the real atom's.", "search": "Each layer has one atom in the face's smallest cell. It was relaxed from each deep hollow of the best stack so far. The stacks of two and three were also built whole on the clean slab, with each layer in either of its two deepest places, and relaxed. Each method then relaxed the best again from a shifted start with no symmetry, while the other places may be saddles. The buried layer began as the first, with its atom and the substrate's top one swapped. The face's smallest cell allows nothing with a longer period, such as a slightly denser or looser layer, a dislocation, a ripple, or an alloy or antiferromagnetic order within a layer, any of which could lie lower. The clean face is unreconstructed too, which favours wetting where the real one reconstructs.", "definitions": "A layer's energy is the best stack's with it less the best without it, for each atom, over the unstrained bulk metal. If the first is negative, a whole layer is lower than large islands on this bare surface, so the metal wets it in equilibrium. If it's positive, this pseudomorphic layer alone doesn't wet.", "known_errors": "This method missed our own mark against measurements. In r²SCAN+rVV10 the first layer's sign gave the observed growth in 29 of 35 pairs, and wrongly said 'wets' in 1 and 'does not wet' in 5, while guessing that metals alone are wetted gets 29. Most of the latter misses are cobalt's. Real growth needn't be in equilibrium, and no nitride or carbide was among those pairs. On twelve of their own faces, metals' layers, which should be zero, were within 0.04 eV of it (about 1% of their cohesive energies). The smallest cell can hold a layer that isn't stable. ", "layers'_energies_over_the_bulk_metal_eV": {"layer 1": {"r²SCAN+rVV10": -2.33, "PBEsol": -2.2, "rev-vdW-DF2": -2.17, "RPBE": -1.97}, "layer 2": {"r²SCAN+rVV10": -0.21, "PBEsol": -0.18, "rev-vdW-DF2": -0.21, "RPBE": -0.16}, "layer 3": {"r²SCAN+rVV10": -0.27, "PBEsol": -0.2, "rev-vdW-DF2": -0.22, "RPBE": -0.22}}, "agreement_on_the_sign": {"layer 1": "all 4 methods agree", "layer 2": "all 4 methods agree", "layer 3": "all 4 methods agree"}, "first_layer's_change_of_the_surface_energy_J_per_m2": {"r²SCAN+rVV10": -3.59, "PBEsol": -3.4, "rev-vdW-DF2": -3.3, "RPBE": -2.95}, "first_layer's_binding_against_free_atoms_eV": {"r²SCAN+rVV10": 6.07, "PBEsol": 6.01, "rev-vdW-DF2": 5.52, "RPBE": 5.13}, "first_layer_buried_under_the_substrate's_top_layer_over_lying_on_it_eV": {"r²SCAN+rVV10": 0.66, "PBEsol": 0.66, "rev-vdW-DF2": 0.58, "RPBE": 0.42}, "free_atom's_unpaired_electrons": {"r²SCAN+rVV10": 1.0, "PBEsol": 1.0, "rev-vdW-DF2": 1.0, "RPBE": 1.0}, "bulk_metal_cohesive_energy_eV": {"r²SCAN+rVV10": 3.74, "PBEsol": 3.81, "rev-vdW-DF2": 3.35, "RPBE": 3.16}, "in_r²SCAN+rVV10": {"surface_cell_ang": [[2.711, 0.0], [0.0, 3.834]], "bulk_metal": "fcc, with a = 3.990 Å", "principal_strains_of_the_layers_percent": {"against its own fcc (110)": [-3.9, -3.9]}, "clean_slab": {"work_function_eV": 4.93}, "with 1 layer": {"neighbours_beneath_from_the_first_layer_up": ["1 Ir at 2.52 Å and 4 Ir at 2.57 Å, and straight above Ir at a depth of 2.52 Å"], "bader_charges_from_the_first_layer_up_e": [1.82], "Hirshfeld_moments_from_the_first_layer_up_muB": [0.0], "work_function_eV": 3.79, "atoms_ang": ["Ir 0.000 0.000 2.000", "Ir 1.356 1.917 3.356", "Ir 0.000 0.000 4.711", "Ir 1.356 1.917 6.076", "Ir 0.000 0.000 7.392", "Ir 1.356 1.917 8.772", "Ir 0.000 0.000 10.119", "Ir 1.356 1.917 11.443", "Ir 0.000 0.000 12.849", "Ir 1.356 1.917 14.163", "Ir 0.000 0.000 15.643", "Al 1.356 1.917 16.687"]}, "with 2 layers": {"neighbours_beneath_from_the_first_layer_up": ["1 Ir at 2.58 Å and 4 Ir at 2.59 Å, and straight above Ir at a depth of 2.58 Å", "1 Ir at 2.67 Å and 4 Al at 2.82 Å, and straight above Ir at a depth of 2.67 Å"], "bader_charges_from_the_first_layer_up_e": [1.81, 0.51], "Hirshfeld_moments_from_the_first_layer_up_muB": [0.0, 0.0], "work_function_eV": 4.43, "atoms_ang": ["Ir 0.000 0.000 2.000", "Ir 1.356 1.917 3.356", "Ir 0.000 0.000 4.711", "Ir 1.355 1.917 6.076", "Ir -0.001 0.000 7.393", "Ir 1.354 1.917 8.775", "Ir -0.002 0.000 10.109", "Ir 1.353 1.917 11.456", "Ir -0.003 0.000 12.849", "Ir 1.352 1.917 14.162", "Ir -0.003 0.000 15.646", "Al 1.352 1.917 16.746", "Al 2.708 3.834 18.314"]}, "with 3 layers": {"neighbours_beneath_from_the_first_layer_up": ["5 Ir at 2.57 Å, and straight above Ir at a depth of 2.57 Å", "1 Ir at 2.55 Å and 4 Al at 2.79 Å, and straight above Ir at a depth of 2.55 Å", "4 Al at 2.74 Å and 1 Al at 2.92 Å, and straight above Al at a depth of 2.92 Å"], "bader_charges_from_the_first_layer_up_e": [1.88, 0.67, -0.16], "Hirshfeld_moments_from_the_first_layer_up_muB": [0.0, 0.0, 0.0], "work_function_eV": 4.25, "atoms_ang": ["Ir 0.000 0.000 2.000", "Ir 1.356 1.917 3.356", "Ir 0.000 0.000 4.711", "Ir 1.354 1.917 6.074", "Ir -0.002 0.000 7.391", "Ir 1.353 1.917 8.771", "Ir -0.003 0.000 10.105", "Ir 1.352 1.917 11.452", "Ir -0.004 0.000 12.847", "Ir 1.351 1.917 14.148", "Ir -0.005 0.000 15.677", "Al 1.351 1.917 16.714", "Al 2.706 3.834 18.230", "Al 4.062 5.751 19.634"]}, "with the buried layer": {"top_atoms_ang": ["Ir 0.000 0.000 12.846", "Ir 1.356 1.917 14.164", "Al 0.000 0.000 15.669", "Ir 1.356 1.917 16.734"]}}, "run_times": ["r²SCAN+rVV10 relaxation of a bulk metal in the DFT code, 2 runs (1 atoms): 8 to 12 s each on 8 vCPUs (AMD EPYC).", "r²SCAN+rVV10 relaxation of a clean slab (11 atoms): 221 s on 16 vCPUs (AMD EPYC).", "r²SCAN+rVV10 relaxation of whole layers, with the search for lower states, in the DFT code, 17 runs (12 to 14 atoms): 228 to 832 s each on 8 vCPUs (AMD EPYC, AMD EPYC 9755).", "r²SCAN+rVV10 relaxation of whole layers from a shifted start, with no symmetry, in the DFT code, 4 runs (12 to 14 atoms): 95 to 165 s each on 8 vCPUs (AMD EPYC).", "PBEsol relaxation of a bulk metal in the DFT code, 2 runs (1 atoms): 5 to 8 s each on 8 vCPUs (AMD EPYC).", "PBEsol relaxation of a clean slab (11 atoms): 13 s on 16 vCPUs (AMD EPYC).", "PBEsol relaxation of whole layers, with the search for lower states, in the DFT code, 4 runs (12 to 14 atoms): 74 to 93 s each on 8 vCPUs (AMD EPYC).", "PBEsol relaxation of whole layers from a shifted start, with no symmetry, in the DFT code, 4 runs (12 to 14 atoms): 44 to 105 s each on 8 vCPUs (AMD EPYC).", "rev-vdW-DF2 relaxation of a bulk metal in the DFT code, 2 runs (1 atoms): 6 to 7 s each on 8 vCPUs (AMD EPYC).", "rev-vdW-DF2 relaxation of a clean slab (11 atoms): 15 s on 16 vCPUs (AMD EPYC).", "rev-vdW-DF2 relaxation of whole layers, with the search for lower states, in the DFT code, 5 runs (12 to 14 atoms): 71 to 128 s each on 8 vCPUs (AMD EPYC).", "rev-vdW-DF2 relaxation of whole layers from a shifted start, with no symmetry, in the DFT code, 4 runs (12 to 14 atoms): 47 to 88 s each on 8 vCPUs (AMD EPYC).", "RPBE relaxation of a bulk metal in the DFT code, 2 runs (1 atoms): 6 to 9 s each on 8 vCPUs (AMD EPYC).", "RPBE relaxation of a clean slab (11 atoms): 15 s on 16 vCPUs (AMD EPYC).", "RPBE relaxation of whole layers, with the search for lower states, in the DFT code, 4 runs (12 to 14 atoms): 73 to 107 s each on 8 vCPUs (AMD EPYC).", "RPBE relaxation of whole layers from a shifted start, with no symmetry, in the DFT code, 4 runs (12 to 14 atoms): 46 to 86 s each on 8 vCPUs (AMD EPYC).", "r²SCAN+rVV10 single point of a clean slab, with the search for lower states, in the DFT code (11 atoms): 200 s on 16 vCPUs (AMD EPYC).", "r²SCAN+rVV10 states of a free atom in the DFT code (1 atoms): 332 s on 8 vCPUs (AMD EPYC).", "PBEsol single point of a clean slab, with the search for lower states, in the DFT code (11 atoms): 48 s on 16 vCPUs (AMD EPYC).", "PBEsol states of a free atom in the DFT code (1 atoms): 65 s on 8 vCPUs (AMD EPYC).", "rev-vdW-DF2 single point of a clean slab, with the search for lower states, in the DFT code (11 atoms): 61 s on 16 vCPUs (AMD EPYC).", "rev-vdW-DF2 states of a free atom in the DFT code (1 atoms): 147 s on 8 vCPUs (AMD EPYC).", "RPBE single point of a clean slab, with the search for lower states, in the DFT code (11 atoms): 53 s on 16 vCPUs (AMD EPYC).", "RPBE states of a free atom in the DFT code (1 atoms): 41 s on 8 vCPUs (AMD EPYC)."]}